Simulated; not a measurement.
{"reaction": "MoH2Cp2 + Al(N(CH3)2)3 → MoH(N(CH3)2)Cp2 + AlH(N(CH3)2)2", "what": "Exchange of ligands in the gas: H on Mo changes places with N(CH3)2 on the Al of Al(N(CH3)2)3.", "abbreviations": {"Cp": "cyclopentadienyl, C5H5"}, "about": "One reaction of two uncharged molecules in the gas. The first is a precursor for atomic layer or chemical vapour deposition, a fragment of one or the product of its earlier exchanges, and the other a co-reactant, etchant, by-product or radical that it may meet. Such reactions run where doses overlap, and are only analogues of those on a surface. The reaction was listed by rule, so the same pair may react faster in another way, and its molecules may never have been made. Each is taken as a monomer, though some, such as BH3 and many of Al's, dimerise. Formulas show which atoms are joined, and no multiple bonds.", "method": {"program": "PySCF 2.15.1, in Gaussian basis sets with density fitting. Elements beyond Kr have scalar-relativistic core potentials, and lighter ones no relativity.", "search": "The learned potential OrbMol-v2 searched each molecule's shapes, conformers and spins. It sought the path from random guesses with the bonds half made, and by drawing the free molecules together, and followed each saddle down on both sides. Isomers of one complex are taken to interconvert freely.", "structures": "The lowest few forms of each molecule and the lowest path's saddles were relaxed in ωB97X-D3(BJ), in def2-TZVP with def2-SVP on C and H. So were that path's intermediates, and the reactants' complex and the deepest one where the potential binds them by over 34 kJ/mol, in one whole spin. That functional also gave the harmonic vibrations (by finite differences), the dipoles, the Mayer bond orders and the Hirshfeld charges, whose free atoms are spherical, spin-restricted Hartree–Fock ones.", "energies": "Single points on those structures in def2-TZVPD, with no counterpoise correction. ωB97M-V is the main method, and each molecule has the spin that is lowest in it. Open shells are unrestricted, and so is a singlet saddle, pair's complex or molecule with a partly filled d shell, where ωB97X-D3(BJ) finds that lower. Those states were tested for stability only in that functional, from which the others start. The d⁰ molecules of Cr, Ru and Os were tested too, unless a doubt says otherwise, but are taken as open shells only where all four functionals prefer that by 8 kJ/mol or more, since exact exchange favours it. Other singlet molecules are restricted and untested. r²SCAN has no exact exchange, and usually puts barriers too low. Spin–orbit coupling is left out, but for the levels of free O, OH and halogen atoms, which are from separate first-order PBE0 runs in our DFT code.", "thermal_terms": "Ideal gases at 1 bar, of rigid rotors with unscaled harmonic vibrations, each in one conformer. The entropy of modes under about 100 cm⁻¹ is damped by Grimme's formula. All the methods share these terms.", "rates": "Transition-state theory from the free reactants over each saddle, with Eckart's tunnelling. That is in series with their meeting, as hard spheres 5 Å across, and with the products' parting, by detailed balance with such a meeting (or for a single product, with its falling apart at kT/h). They're forward rates, in the limit of high pressure, with any complex in a steady state. An error of 10 kJ/mol changes one eightfold at 300 °C. The shared entropies' error can be tenfold too, and isn't in the spread."}, "known_errors": ["Against measurements on small molecules, ωB97M-V missed three of our five marks. Its reaction enthalpies are off by 7 kJ/mol on average (8%) in 27 cases with no transition metal, which passed, and by 20 (24%) in 14 with one, which missed. Its 16 rates of abstraction are off threefold on average, which passed. Its 12 other rates are off twentyfold, and their changes between like cases by 106%, which missed. The worst are its only two of transition metals: Ti(NMe2)4 with NH3 is ten million times too slow, for no known reason, and Fe(CO)4 with H2, which changes spin, 20,000 times too fast. Its 20 activation energies are off by 7 kJ/mol (42%), which missed. In that order CCSD(T), which lacks that Ti case, is off by 6%, 16%, elevenfold, eightfold and 21%. Four more cases have no calculated rate. Nearly all the rates are of silanes and germanes, and none is of Mo, W, Ru, Rh or Ir, nor of an exchange between centres, a silylation, an addition to an oxo or a transfer of O.", "In 47 random cases with a rate, most of them small, a separate search from other random starts gave one over ten times higher in 1 (2%), by 300,000 times, and over ten times lower in 2.", "DFT refines only the potential's lowest saddle for a stage, unless that fails. "], "molecules": {"MoH2Cp2": {"spin": "singlet", "reacting_bonds": ["Mo–H 1.67 Å, order 0.84"], "charges_e": ["Mo +0.35"], "dipole_D": 1.38, "symmetry_number": 2}, "Al(N(CH3)2)3": {"spin": "singlet", "reacting_bonds": ["Al–N 1.78 Å, order 1.11"], "charges_e": ["Al +0.58"], "dipole_D": 0.0, "symmetry_number": 6}, "MoH(N(CH3)2)Cp2": {"spin": "singlet", "reacting_bonds": ["Mo–N 2.06 Å, order 0.84"], "charges_e": ["Mo +0.48"], "dipole_D": 2.07, "symmetry_number": 1}, "AlH(N(CH3)2)2": {"spin": "singlet", "reacting_bonds": ["Al–H 1.58 Å, order 0.98"], "charges_e": ["Al +0.53"], "dipole_D": 0.94, "symmetry_number": 2}}, "reaction_enthalpy_at_298_K_kJ_mol": {"ωB97M-V": 120.2, "PW6B95-D3(BJ)": 115.4, "PBE0-D3(BJ)": 118.2, "r²SCAN-D4": 113.7, "range": "6.5 kJ/mol, 6% of their mean size", "signs": "agree"}, "of_which_zero_point_kJ_mol": -3.6, "reaction_entropy_at_298_K_J_mol_K": 15.4, "ωB97M-V_reaction_free_energy_at_1_bar_kJ_mol": {"100 °C": 114.3, "200 °C": 112.4, "300 °C": 110.5, "400 °C": 108.4}, "paths": [{"whole_spin": "singlet", "tries": 248, "path": "The lowest found. A lower one may exist.", "stages": [{"imaginary_mode_cm-1": "449i", "enthalpy_over_the_free_reactants_at_298_K_kJ_mol": {"ωB97M-V": 100.2, "PW6B95-D3(BJ)": 82.5, "PBE0-D3(BJ)": 94.8, "r²SCAN-D4": 91.2, "range": "17.7 kJ/mol, 19% of their mean size", "signs": "agree"}, "of_which_zero_point_kJ_mol": 0.8, "entropy_at_298_K_J_mol_K": -205.2, "parting": ["Mo–H 2.41 Å, order 0.21", "Al–N 1.87 Å, order 0.77"], "forming": ["Mo–N 2.89 Å, order 0.23", "Al–H 1.62 Å, order 0.76"], "other_bonds_between_the_two": ["Mo–Al 3.27 Å, order 0.18"], "charge_on_the_first_reactants_atoms_e": 0.38, "structure_Å": "Mo 0.00 0.00 0.00; C -0.36 -1.92 1.27; H -0.84 -1.82 2.25; C 1.03 -1.77 1.04; H 1.79 -1.63 1.81; C 1.23 -1.81 -0.38; H 2.19 -1.80 -0.88; C -0.05 -1.98 -1.01; H -0.24 -2.11 -2.08; C -1.03 -2.05 0.03; H -2.10 -2.20 -0.11; C 1.69 0.87 -1.15; H 2.55 0.30 -1.48; C 1.61 1.63 0.07; H 2.36 1.68 0.86; C 0.36 2.30 0.06; H -0.04 2.87 0.90; C -0.34 1.97 -1.13; H -1.31 2.34 -1.42; C 0.48 1.07 -1.89; H 0.25 0.68 -2.88; H -1.52 0.09 -0.61; H 0.40 0.59 2.30; Al -1.02 1.02 2.93; C -0.37 -0.95 4.92; H -0.16 -0.50 5.92; H -0.63 -2.02 5.11; H 0.58 -0.94 4.36; N -1.40 -0.25 4.20; C -2.65 -0.23 4.92; H -3.07 -1.25 5.07; H -3.41 0.35 4.36; H -2.56 0.23 5.92; C -2.87 2.01 0.92; H -3.82 2.30 1.42; H -2.20 2.87 0.97; H -3.12 1.81 -0.14; N -2.28 0.84 1.56; C -3.26 -0.23 1.57; H -2.88 -1.10 2.12; H -3.53 -0.55 0.54; H -4.20 0.08 2.06; C 0.40 3.42 3.65; H 0.55 3.52 4.75; H 1.24 2.81 3.26; H 0.51 4.44 3.22; N -0.86 2.82 3.30; C -1.98 3.57 3.81; H -1.95 3.70 4.92; H -2.04 4.59 3.38; H -2.93 3.07 3.58"}], "lowest_complexes_found": [{"what": "the reactants' complex", "enthalpy_over_the_free_reactants_at_298_K_kJ_mol": {"ωB97M-V": -61.3, "PW6B95-D3(BJ)": -65.2, "PBE0-D3(BJ)": -60.8, "r²SCAN-D4": -51.3, "range": "13.9 kJ/mol, 23% of their mean size", "signs": "agree"}, "entropy_at_298_K_J_mol_K": -181.4, "parting": ["Mo–H 1.67 Å, order 0.67", "Al–N 1.83 Å, order 1.03"], "forming": ["Mo–N 3.82 Å, order 0.00", "Al–H 1.91 Å, order 0.18"], "other_bonds_between_the_two": ["Mo–Al 3.01 Å, order 0.39", "H–Al 2.24 Å, order 0.18"], "charge_on_the_first_reactants_atoms_e": 0.37}]}], "rates": {"°C": [100, 200, 300, 400], "log10_rate_constant_cm3_per_molecule_and_s": {"ωB97M-V": [-31.2, -28.2, -26.1, -24.7], "PW6B95-D3(BJ)": [-28.8, -26.2, -24.5, -23.3], "PBE0-D3(BJ)": [-30.5, -27.6, -25.7, -24.3], "r²SCAN-D4": [-30.0, -27.2, -25.3, -24.0], "range": [2.4, 2.0, 1.6, 1.4]}, "ωB97M-V_log10_chance_per_collision": [-21.6, -18.6, -16.6, -15.2], "ωB97M-V_limited_at_300_°C_by": "a saddle", "ωB97M-V_tunnelling_factor_at_the_highest_saddle": [1.0, 1.0, 1.0, 1.0]}, "run_times": ["search over shapes, conformers and spins, with the learned potential OrbMol-v2, 2 runs (20 to 23 atoms): 103 to 127 s each on 4 vCPUs (AMD EPYC, Intel Xeon).", "ωB97X-D3(BJ) relaxations and vibrations, and single points in four functionals, in PySCF, 2 runs (20 to 23 atoms): 1,255 to 2,501 s each on 8 vCPUs (AMD EPYC, Intel Xeon).", "search over shapes, conformers and spins, with the learned potential OrbMol-v2, 2 runs (28 to 31 atoms): 123 to 204 s each on 16 vCPUs (AMD EPYC, Intel Xeon).", "ωB97X-D3(BJ) relaxations and vibrations, and single points in four functionals, in PySCF, 2 runs (28 to 31 atoms): 1,302 to 6,204 s each on 16 vCPUs (AMD EPYC, Intel Xeon).", "search for a reaction's path, with the learned potential OrbMol-v2 (51 atoms): 4,073 s on 16 vCPUs (Intel Xeon).", "ωB97X-D3(BJ) saddle search and vibrations, and single points in four functionals, in PySCF (51 atoms): 24,230 s on 32 vCPUs (AMD EPYC).", "ωB97X-D3(BJ) relaxation of a complex, its vibrations, and single points in four functionals, in PySCF (51 atoms): 30,336 s on 32 vCPUs (AMD EPYC).", "search for a reaction's path, with the learned potential OrbMol-v2 (51 atoms): 4,565 s on 32 vCPUs (AMD EPYC)."]}